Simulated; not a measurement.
{"series": "Grain boundaries in MoSi2 (C11b): twins by 180° about the boundary's normal", "what_changes": "the plane", "about": "These values are gathered from the members' own records, and the series may have further members that aren't given here. A pair of members is compared in the methods that have both. The methods disagree on it if two put it in opposite orders, each by more than any stated margin, and it's otherwise too close to tell if one is within that margin. Signs are counted likewise. A percentage is null where the mean size is within the margin. Agreement between methods doesn't show that they're right.", "quantities": [{"quantity": "the boundary's energy, in J/m²"}, {"quantity": "the work of separation, in J/m²"}, {"quantity": "the excess volume, in Å³/Å²", "methods_and_checks": [{"for": ["(101)[010] symmetric tilt boundary", "(301)[010] symmetric tilt boundary", "(104)[010] symmetric tilt boundary", "(201)[010] symmetric tilt boundary", "(203)[010] symmetric tilt boundary"], "about": "DFT at 0 K in the DFT code, on the lowest form that a search with potentials found, but for any that was set aside. r²SCAN relaxed it, and PBEsol and RPBE are single points, scaled to their own bulk volumes. The boundary has the crystal's own composition. The parted faces keep the boundary's repeat, or a small multiple of it, with no larger reconstruction, and may keep part of the boundary. A larger repeat or a further search may find a weaker cut. Our energies of conducting compounds' boundaries have no lab check, as we found no usable measurement."}, {"for": ["(103)[010] symmetric tilt boundary", "(112)[1-10] symmetric tilt boundary", "(114)[1-10] symmetric tilt boundary", "(211) twin boundary", "(213) twin boundary", "(102)[010] symmetric tilt boundary", "(111)[1-10] symmetric tilt boundary", "(312) twin boundary", "(314) twin boundary", "(321) twin boundary", "(113)[1-10] symmetric tilt boundary", "(323) twin boundary", "(411) twin boundary", "(413) twin boundary", "(332)[1-10] symmetric tilt boundary", "Σ5 (210)[001] symmetric tilt boundary", "(334)[1-10] symmetric tilt boundary", "(212) twin boundary", "(431) twin boundary", "(433) twin boundary", "(214) twin boundary", "(221)[1-10] symmetric tilt boundary", "(311) twin boundary"], "about": "DFT at 0 K in the DFT code, on the lowest form that a search with potentials found, but for any that was set aside. r²SCAN relaxed it, and PBEsol and RPBE are single points, scaled to their own bulk volumes. The boundary has the crystal's own composition. The parted faces keep the boundary's repeat, with no larger reconstruction, and may keep part of the boundary. A larger repeat or a further search may find a weaker cut. Our energies of conducting compounds' boundaries have no lab check, as we found no usable measurement."}], "members": [{"member": "(101)[010] symmetric tilt boundary", "r²SCAN": 0.08}, {"member": "(103)[010] symmetric tilt boundary", "r²SCAN": 0.0}, {"member": "(112)[1-10] symmetric tilt boundary", "r²SCAN": 0.39}, {"member": "(114)[1-10] symmetric tilt boundary", "r²SCAN": 0.18}, {"member": "(211) twin boundary", "r²SCAN": 0.22}, {"member": "(213) twin boundary", "r²SCAN": 0.08}, {"member": "(102)[010] symmetric tilt boundary", "note": "Few or none of the search's random starts led straight to this form, so a lower one may well exist.", "r²SCAN": 0.41}, {"member": "(111)[1-10] symmetric tilt boundary", "r²SCAN": 0.29}, {"member": "(301)[010] symmetric tilt boundary", "r²SCAN": 0.34}, {"member": "(312) twin boundary", "r²SCAN": 0.32}, {"member": "(314) twin boundary", "r²SCAN": 0.15}, {"member": "(321) twin boundary", "r²SCAN": 0.24}, {"member": "(113)[1-10] symmetric tilt boundary", "r²SCAN": 0.45}, {"member": "(323) twin boundary", "r²SCAN": 0.18}, {"member": "(104)[010] symmetric tilt boundary", "r²SCAN": 0.18}, {"member": "(201)[010] symmetric tilt boundary", "r²SCAN": 0.26}, {"member": "(411) twin boundary", "r²SCAN": 0.23}, {"member": "(413) twin boundary", "r²SCAN": 0.2}, {"member": "(332)[1-10] symmetric tilt boundary", "r²SCAN": 0.21}, {"member": "Σ5 (210)[001] symmetric tilt boundary", "r²SCAN": 0.16}, {"member": "(334)[1-10] symmetric tilt boundary", "r²SCAN": 0.39}, {"member": "(203)[010] symmetric tilt boundary", "r²SCAN": 0.29}, {"member": "(212) twin boundary", "r²SCAN": 0.25}, {"member": "(431) twin boundary", "r²SCAN": 0.2}, {"member": "(433) twin boundary", "r²SCAN": 0.2}, {"member": "(214) twin boundary", "r²SCAN": 0.28}, {"member": "(221)[1-10] symmetric tilt boundary", "r²SCAN": 0.19}, {"member": "(311) twin boundary", "r²SCAN": 0.27}]}]}